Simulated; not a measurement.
{"series": "The cleavage of fcc crystals on (1 1 1), with Pb on their sites, 1 in 4 cells", "what_changes": "the crystal", "about": "These values are gathered from the members' own records, and the series may have further members that aren't given here. A pair of members is compared in the methods that have both. The methods disagree on it if two put it in opposite orders, each by more than any stated margin, and it's otherwise too close to tell if one is within that margin. Signs are counted likewise. A percentage is null where the mean size is within the margin. Agreement between methods doesn't show that they're right.", "quantities": [{"quantity": "the change in the relaxed work of separation, in eV for each guest", "methods_and_checks": ["The work of separation is the energy to part the crystal at a cut, per unit area, and so is the sum of the two new faces' energies. The rigid one moves the two sides apart with no atom relaxed, and the traction is its slope with the opening. The relaxed work's change for each guest is the guest's energy on the new face less that in the crystal, which is the segregation energy in Rice and Wang's theory of embrittlement. A negative one weakens the crystal. The number of guests is fixed, as in a fast fracture, and every cell is neutral. r²SCAN relaxed a member in VASP 6.6.1 (a patched build), and any other functional is a single point on its structures, strained to its own lattice but for HSE06 and r²SCAN+rVV10. On the cases calculated so far, the main method missed its check against published measurements, most of them taken from abstracts or at second hand: against solutes' measured enthalpies of segregation to elements' surfaces, the sign was right in 63 of 69. The size was off by 85% (0.33 eV) at the median of 30, and typically 1.7 times the measured one, and the order was right in 87% of the pairs whose measurements differ by over 30%."], "members": [{"member": "Al", "r2SCAN": -2.14, "PBEsol": -1.66, "RPBE": -1.93, "r2SCAN+rVV10": -2.06}, {"member": "Cu", "r2SCAN": -2.6, "PBEsol": -2.46, "RPBE": -2.15, "r2SCAN+rVV10": -2.59}, {"member": "Rh", "note": "From either of two starts, a single point for PBEsol's value kept under half the moments of the state that it repeats, so it may be another magnetic state's. From either of two starts, a single point for RPBE's value kept under half the moments of the state that it repeats, so it may be another magnetic state's. r²SCAN gave the host's atoms at the faces moments of up to 0.41 μB, though the crystal isn't a magnet. It tends to overstate metals' magnetism.", "r2SCAN": -2.27, "PBEsol": -2.33, "RPBE": -2.13, "r2SCAN+rVV10": -2.29}, {"member": "Ir", "r2SCAN": -3.3, "PBEsol": -3.24, "RPBE": -3.19, "r2SCAN+rVV10": -3.3}], "agreement": {"margin": 0.03, "all methods": {"on_each_member's_sign": {"agree": 4, "disagree": 0}, "on_each_pair's_order": {"agree": 5, "disagree": 0, "too_close_to_tell": 1}}, "PBEsol against r2SCAN": {"on_each_member's_sign": {"agree": 4, "disagree": 0}, "on_each_pair's_order": {"agree": 6, "disagree": 0}, "mean_difference": 0.155, "mean_absolute_difference_as_percent_of_the_mean_size": 7.2, "mean_absolute_difference_in_changes_between_members_as_percent_of_their_mean_size": 44.6}, "RPBE against r2SCAN": {"on_each_member's_sign": {"agree": 4, "disagree": 0}, "on_each_pair's_order": {"agree": 5, "disagree": 0, "too_close_to_tell": 1}, "mean_difference": 0.228, "mean_absolute_difference_as_percent_of_the_mean_size": 8.8, "mean_absolute_difference_in_changes_between_members_as_percent_of_their_mean_size": 28.6}, "r2SCAN+rVV10 against r2SCAN": {"on_each_member's_sign": {"agree": 4, "disagree": 0}, "on_each_pair's_order": {"agree": 6, "disagree": 0}, "mean_difference": 0.0175, "mean_absolute_difference_as_percent_of_the_mean_size": 1.1, "mean_absolute_difference_in_changes_between_members_as_percent_of_their_mean_size": 8.1}}}, {"quantity": "the change in the peak of the rigid traction, in per cent", "methods_and_checks": ["The work of separation is the energy to part the crystal at a cut, per unit area, and so is the sum of the two new faces' energies. The rigid one moves the two sides apart with no atom relaxed, and the traction is its slope with the opening. The relaxed work's change for each guest is the guest's energy on the new face less that in the crystal, which is the segregation energy in Rice and Wang's theory of embrittlement. A negative one weakens the crystal. The number of guests is fixed, as in a fast fracture, and every cell is neutral. r²SCAN relaxed a member in VASP 6.6.1 (a patched build), and any other functional is a single point on its structures, strained to its own lattice but for HSE06 and r²SCAN+rVV10. On the cases calculated so far, the main method missed its check against published measurements, most of them taken from abstracts or at second hand: against solutes' measured enthalpies of segregation to elements' surfaces, the sign was right in 63 of 69. The size was off by 85% (0.33 eV) at the median of 30, and typically 1.7 times the measured one, and the order was right in 87% of the pairs whose measurements differ by over 30%."], "members": [{"member": "Al", "r2SCAN": -39.0, "PBEsol": -28.7, "RPBE": -34.6, "r2SCAN+rVV10": -36.7}, {"member": "Cu", "r2SCAN": -36.0, "PBEsol": -31.7, "RPBE": -35.3, "r2SCAN+rVV10": -33.4}, {"member": "Rh", "note": "From either of two starts, a single point for PBEsol's value kept under half the moments of the state that it repeats, so it may be another magnetic state's. From either of two starts, a single point for RPBE's value kept under half the moments of the state that it repeats, so it may be another magnetic state's. r²SCAN gave the host's atoms at the faces moments of up to 0.41 μB, though the crystal isn't a magnet. It tends to overstate metals' magnetism.", "r2SCAN": -21.3, "PBEsol": -20.5, "RPBE": -22.2, "r2SCAN+rVV10": -20.0}, {"member": "Ir", "r2SCAN": -23.9, "PBEsol": -23.0, "RPBE": -25.2, "r2SCAN+rVV10": -22.6}], "agreement": {"margin": 1.0, "all methods": {"on_each_member's_sign": {"agree": 4, "disagree": 0}, "on_each_pair's_order": {"agree": 5, "disagree": 1}}, "PBEsol against r2SCAN": {"on_each_member's_sign": {"agree": 4, "disagree": 0}, "on_each_pair's_order": {"agree": 5, "disagree": 1}, "mean_difference": 4.08, "mean_absolute_difference_as_percent_of_the_mean_size": 13.6, "mean_absolute_difference_in_changes_between_members_as_percent_of_their_mean_size": 48.9}, "RPBE against r2SCAN": {"on_each_member's_sign": {"agree": 4, "disagree": 0}, "on_each_pair's_order": {"agree": 5, "disagree": 0, "too_close_to_tell": 1}, "mean_difference": 0.725, "mean_absolute_difference_as_percent_of_the_mean_size": 6.1, "mean_absolute_difference_in_changes_between_members_as_percent_of_their_mean_size": 28.7}, "r2SCAN+rVV10 against r2SCAN": {"on_each_member's_sign": {"agree": 4, "disagree": 0}, "on_each_pair's_order": {"agree": 6, "disagree": 0}, "mean_difference": 1.87, "mean_absolute_difference_as_percent_of_the_mean_size": 6.2, "mean_absolute_difference_in_changes_between_members_as_percent_of_their_mean_size": 7.5}}}]}